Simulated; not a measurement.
{"what": "One O atom of 25 eV hits a rearranged form of amorphous Si₃N₄ with F and NH, along the normal, as an ion from a plasma would", "aimed_at": "a point 0.1 Å from the highest Si atom", "series": "Other records change one of the energy, the projectile, the angle, the aim and the surface.", "method": "Born–Oppenheimer dynamics on r²SCAN forces from plane-wave PAW DFT in VASP, at a cutoff of 400 eV, with the PAW files Si_GW, N_GW_new, H_GW, F_GW_new and O_GW_new, the Γ point, Gaussian smearing of 0.08 eV and no dipole correction. Our script moved the atoms by velocity Verlet, with a varying time step. The slab was relaxed in r²SCAN, to forces of 0.02 eV/Å, and starts at rest, with no thermal or zero-point motion. The O arrives as a neutral atom with 25 eV far from the surface, and stands for an ion that has been neutralised on its way in. It starts spin-polarised, and the total spin is free to change. A lower spin is tried as it nears an atom, and is taken once it's the lower state, with the difference going into the projectile's motion. The atoms at the slab's back are on weak springs, with friction and a mass of at least 16 daltons, so that they take up the shock as a deep solid would. Atoms over 6.1 Å to the side of the first contact have a weaker friction, which takes up what would have spread sideways, unless the projectile has touched them or they're off their sites. Spin-polarised states are tried as atoms come loose. They're also tried every 70 steps while a bond is broken. From 107 fs on, up to 32 more trials come every four steps while a recoil of B, C, N, O, S, Se, Mo or W that has been torn from its bonds has no moment, or has come back with a high spin (when a lower one is tried), and up to 20 of them every ten steps while a bond is broken and there's no spin. A torn recoil counts as loose. If a trial's state is lower, and the atom or group that gains the moment is loose, that gets the difference back as motion, having been pulled back by too high a state. Otherwise the difference is lost. Whatever comes clear of the slab is taken out of the cell, and its energy is corrected for the rest of its way by calculating it and the slab apart. The run ends 60 fs after the last atom had 1 eV or was on its way out, or at a limit of time or steps. It goes on for up to 510 fs after the hardest collision while a halogen, or a projectile heavier than He, is driven in and most of the energy is potential, since it may then rebound. If a bond has changed, an atom other than H is over 2 Å from its place, or the slab has gained or lost an atom, it's then relaxed with its back held, which is a sudden quench.", "surface": "The slab was cut from a glass that learned NEP potentials quenched from the melt, and that r²SCAN+rVV10 relaxed to zero stress. Its lower part is held, and the cut bonds there are capped with H. The learned PET-MAD-S 1.6 annealed both the glass and the slab's top, and r²SCAN+rVV10 then chose among several forms. This is one patch of 1.2 nm² of one glass, whose sites differ from each other and from other patches'. Its top has tetrahedra that share an edge, which may be unusually reactive. All that, and any count in its name, describes the surface as it was first made. A further search with nothing added, on learned potentials and then in DFT, found a rearranged form, which is the start here. Its energy against the first, in eV a cell, is -0.44 in r²SCAN+rVV10, -0.82 in RPBE and -0.46 in rev-vdW-DF2. Back bonds broken: 2 Si–N. New ones: 2 Si–N. Pairs of tetrahedra that share an edge, which may be unusually reactive: 6, against 5 at first. A real surface needn't have this form. For this impact it was repeated sideways, to 2 times the area. The cell is Si₆₂N₈₂F₁₀H₃₆, over 233 Å², and 8.8 Å thick. Here only 54 atoms count as its back, and the rest are free.", "known_errors": "This is one trajectory, and no yield or mean. The first collision changes smoothly with the aim and the energy, but what leaves and what damage stays can change wholly with a shift of a few tenths of an Å, as a real surface's vibrations would bring. The surface is undamaged, where one under a plasma is soon disordered. The electrons stay in their ground state, so an ion's neutralisation energy and any heating of the electrons are left out. Along the part of its path that lies no more than 1 Å outside the slab, Lindhard and Scharff's formula puts the projectile's loss to them at 1.4 eV (6% of its energy), which is only a rough guide for so slow an atom, and ignores the slab's gap, which should lessen it. A real atom needs spin–orbit coupling to change its total spin, and so may well keep it through a collision in which this one loses it. The usual cells' sizes and frictions were tested with the learned potential NEP89 and a ZBL repulsion, on 780 impacts of Ar at 25 to 75 eV on 13 surfaces, against cells of about 800 to 1,500 atoms, which for the amorphous ones were wider but no deeper. The projectile's fate was the same in 97%, and the energy that it kept differed by a mean 0.4% of the impact's. Where either cell lost an atom off its top, both lost as many in about 70%. The counts of broken bonds differed by 28% of their mean. This sort of impact hasn't been checked against measurements.", "depths": "Depths count down from the host's top, which is the highest atom of its own elements in the slab at rest, outside any loose molecule, and are negative above that. Bonds are judged by distance.", "first_atoms_near_the_line_of_flight_in_r²SCAN": [{"atom": "F", "depth_Å": -0.63, "off_the_line_by_Å": 0.69, "bonded_to": "1 Si", "its_shortest_bond_Å": 1.59, "Bader_charge_e": -0.84}, {"atom": "Si", "depth_Å": 0.82, "off_the_line_by_Å": 0.1, "bonded_to": "3 N and 1 F", "its_shortest_bond_Å": 1.59, "Bader_charge_e": 3.11}, {"atom": "N", "depth_Å": 0.68, "off_the_line_by_Å": 1.72, "bonded_to": "3 Si", "its_shortest_bond_Å": 1.72, "Bader_charge_e": -2.3}, {"atom": "N", "depth_Å": 1.51, "off_the_line_by_Å": 1.53, "bonded_to": "3 Si", "its_shortest_bond_Å": 1.74, "Bader_charge_e": -2.3}], "outcome_in_r²SCAN": "The O stays, and once relaxed lies 0.1 Å beneath the host's top, bonded to 2 Si (1.63 to 1.67 Å). Nothing leaves within 224 fs. Once relaxed, atoms of the slab that have moved by over 1 Å: 1 Si, 1 N, 3 F and 1 H (the deepest began 1.7 Å beneath the host's top), of which 1 took a like atom's place. The furthest move is 2.86 Å. Bonds between its remaining atoms that are broken: 2 Si–N, 2 Si–F and 1 N–H. New ones: 1 Si–N, 1 Si–F, 1 N–N and 1 F–H (1.11 to 2.05 Å). Still in the cell, but no longer within a bond's length of the slab: HF.", "the_trajectory_in_r²SCAN": {"fs": 224, "steps": 190, "the_projectile's_greatest_depth_Å": 0.63, "its_closest_approaches_Å": {"F": 1.09, "H": 2.72, "N": 1.19, "Si": 1.4}, "falls_to_a_lower_electronic_state": ["0.37 eV at 9 fs, to a lower spin, of which 0.37 went back into motion", "0.37 eV at 54 fs"], "greatest_kinetic_energy_of_one_of_the_slab's_atoms_eV": {"Si": {"in_the_trajectory": 1.52, "from_a_head-on_collision_of_two_free_atoms": 23.12}, "N": {"in_the_trajectory": 2.12, "from_a_head-on_collision_of_two_free_atoms": 24.89}, "F": {"in_the_trajectory": 9.91, "from_a_head-on_collision_of_two_free_atoms": 24.82}, "H": {"in_the_trajectory": 0.24, "from_a_head-on_collision_of_two_free_atoms": 5.58}}, "where_the_energy_is_at_the_end_eV": {"the_motion_of_all_that_left": 0.0, "the_motion_of_all_that_stayed": 11.23, "potential_energy": 8.28, "taken_up_by_friction": 5.52, "lost_in_changes_of_electronic_state": 0.37, "lost_by_the_total's_error": -0.4}, "some_steps": {"columns": ["fs", "the projectile's depth, Å", "its kinetic energy, eV", "its nearest atom, Å", "the slab's kinetic energy, eV", "the potential energy, eV"], "rows": [[0.5, -3.41, 25.02, "F 2.86", 0.0, -0.02], [4.1, -2.78, 24.96, "F 2.25", 0.0, 0.06], [7.8, -2.15, 23.62, "F 1.68", 0.02, 1.36], [11.5, -1.54, 19.72, "F 1.20", 0.39, 4.88], [13.8, -1.23, 13.97, "F 1.09", 3.05, 8.04], [16.4, -0.95, 13.25, "F 1.29", 8.25, 3.49], [21.3, -0.47, 13.48, "Si 1.54", 10.26, 1.29], [26.3, -0.06, 12.53, "N 1.29", 9.99, 2.54], [40.0, 0.37, 4.7, "N 1.80", 9.71, 10.72], [90.8, 0.43, 1.24, "Si 1.90", 9.22, 14.01], [149.0, -0.08, 1.27, "Si 1.76", 10.52, 11.04], [202.5, -0.44, 0.56, "Si 1.67", 9.86, 9.98]]}}, "the_hardest_collision": {"about": "The step with the greatest force on the projectile, before anything had left. Its potential energy counts from the slab at rest and the projectile far away, and is a single point in each method on r²SCAN's structures.", "fs": 13.8, "depth_Å": -1.23, "nearest_atom": "F", "distance_Å": 1.09, "r²SCAN_force_eV_per_Å": 38.7, "the_projectile's_kinetic_energy_eV": 13.97, "potential_energy_eV": {"r²SCAN": 8.04, "r²SCAN+rVV10": 7.97, "PBEsol": 7.08, "RPBE": 8.17}, "the_methods'_spread": "1.09 eV, which is 4% of the impact's energy"}, "afterwards": {"about": "The slab was relaxed in r²SCAN to forces of 0.06 eV/Å, which can leave a few tenths of an eV of strain. The lasting energy is that of this slab over the untouched slab's and the free projectile's. The other methods' are single points on r²SCAN's structures.", "lasting_energy_eV (negative is downhill)": {"r²SCAN": -0.13, "r²SCAN+rVV10": -0.27, "PBEsol": -1.24, "RPBE": -0.15}, "methods_on_its_sign": "too near zero to tell", "starting_places_with_no_like_atom_within_1_Å": "1 Si, 1 N, 2 F and 1 H", "the_projectile's_place": "3.76 -0.86 -0.14", "the_furthest_moves_of_over_1_Å": ["F from -0.57 0.39 0.63 to -2.94 1.43 -0.60", "F from -3.28 1.60 -0.72 to -5.40 2.44 -0.97", "F from 4.21 -1.26 0.61 to 5.44 -2.64 0.91", "H from 6.76 -2.93 -0.75 to 6.99 -3.81 0.07", "N from 3.14 -0.34 -1.73 to 2.50 -0.85 -2.59", "Si from 4.26 -1.42 -0.97 to 4.86 -2.07 -0.46"]}, "starting_structure": {"about": "36 atoms at and beneath the first contact, relaxed in r²SCAN. All places are in Cartesian Å, with x and y from the aim, and z from the host's top. The line of flight crosses x = y = 0 at z = -0.82.", "cell": [[-10.136, 10.854, 0.0], [-11.321, -10.854, 0.0], [0.0, 0.0, 22.8]], "r²SCAN_gap_on_these_k-points_eV": 4.48, "atoms": ["H -0.74 -4.56 0.65", "F -0.57 0.39 0.63", "F 4.21 -1.26 0.61", "N -0.95 -3.81 0.00", "F 0.01 3.48 -0.33", "H -4.29 -0.76 -0.58", "N 0.83 -1.51 -0.68", "F -3.28 1.60 -0.72", "H -3.97 -2.93 -0.75", "Si -0.09 -0.03 -0.82", "Si 4.26 -1.42 -0.97", "H -3.44 3.72 -0.99", "Si 0.14 -3.04 -1.05", "N -4.80 -1.24 -1.32", "Si -2.01 -3.96 -1.37", "N 3.33 -2.83 -1.45", "N 0.87 1.25 -1.51", "H 3.93 2.52 -1.72", "N 3.14 -0.34 -1.73", "Si 0.15 2.81 -1.78", "N -1.55 -0.13 -1.82", "Si 2.08 -1.66 -1.86", "N 1.16 -4.24 -1.93", "Si -2.51 1.27 -2.09", "N -1.12 -2.73 -2.20", "N -1.48 2.64 -2.41", "Si 2.34 0.97 -2.44", "N 3.35 2.30 -2.53", "N 1.06 3.92 -2.77", "Si -1.52 -1.33 -3.12", "N -3.85 0.73 -3.13", "N 1.21 -1.76 -3.31", "N -3.04 -1.89 -3.71", "N 1.73 0.82 -4.09", "N -0.88 -0.31 -4.52", "Si 0.84 -0.61 -4.52"]}, "run_times": ["r²SCAN relaxation in VASP, 2 runs (190 atoms): 3,212 to 3,741 s each on 32 vCPUs (AMD EPYC, Intel Xeon).", "single points of a free atom or molecule in VASP, in several spin states (r²SCAN) (1 atoms): 85 s on 16 vCPUs (AMD EPYC).", "a leg of a r²SCAN trajectory in VASP, 6 runs (191 atoms): 7,269 to 8,228 s each on 32 vCPUs (AMD EPYC).", "r²SCAN relaxation in VASP, after an impact (191 atoms): 5,023 s on 32 vCPUs (AMD EPYC).", "single points in VASP (r²SCAN, r²SCAN+rVV10, PBEsol, RPBE), 3 runs (190 to 191 atoms): 456 to 659 s each on 32 vCPUs (AMD EPYC, Intel Xeon).", "single points of a free atom or molecule in VASP, in several spin states (r²SCAN, r²SCAN+rVV10, PBEsol, RPBE) (1 atoms): 234 s on 16 vCPUs (AMD EPYC).", "r²SCAN single point in VASP, with Bader's charges by critic2 (190 atoms): 361 s on 32 vCPUs (AMD EPYC)."]}